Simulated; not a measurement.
{"material": "Fm-3m TmN(100) on P6₃mc ZnO(10-10)", "family": "junctions of semiconductors and insulators", "design": {"substrate": "ZnO", "film": "TmN", "fit": 1}, "method": "One abrupt interface between two stoichiometric slabs in vacuum, at 0 K, with the film strained to the substrate. Indices are on the axes of each space group's standard setting. Each crystal was relaxed beforehand in r²SCAN+rVV10 in VASP. The learned potential PET-MAD ranked its faces and endings, and with D3 chose the arrangement, and but for magnetic metals and some other magnets set the film's thinning and inner displacements and each slab's far face, which DFT holds as they are. r²SCAN+rVV10 in our DFT code (PAW, 480 eV, dipole correction) relaxed up to 6 Å on each side of the interface, and the same atoms of each slab alone, for up to three pairs of endings. The values are those of the pair with the highest work of separation less the cost of its two cuts, which is the potential's less what the bare slabs gain in DFT. Band edges are those of the unstrained bulk crystals in HSE06, plus any spin–orbit shift from r²SCAN in VASP, lined up by the atoms' potentials in each slab's middle, and followed to the interface along any field there.", "check_against_measurements": {"summary": "The valence offsets were compared with published measurements on 103 pairs, whatever face was measured, and the conduction offsets on 40, many of them derived from measured gaps. They were 0.91 and 0.93 eV off (root mean square). Half of the valence offsets were within 0.38 eV, but 19 missed by over 1 eV, and the worst by 3.9 eV. Sorted afterwards, those with a face that is said to be made neutral by a partly filled plane, or with a warning of a field, did no better than predicting no change, and those with a gap of over 6 eV were about 1.2 eV off. The work and the dipole are unchecked. About a fifth of the library was added after this comparison: most of its magnets, ordered alloys and semimetals, every crystal of over 24 atoms, and those with Pr, Nd or a noble gas.", "properties": {"valence offset": {"bar": "missed, with a mean error in a change of 0.92 eV, against a bar of 0.35 and 1.76 for predicting no change", "least_change_taken_as_resolved": "0.95 eV"}, "conduction offset": {"bar": "missed, with a mean error in a change of 0.70 eV, against a bar of 0.35 and 1.42 for predicting no change", "least_change_taken_as_resolved": "0.95 eV"}}}, "known_limit": "Where our DFT code holds a lanthanide's 4f shell in the core, it uses pslibrary's PAW files with an added f projector. That projector was set by agreement with VASP, so a repeat in VASP isn't wholly independent.", "warnings": ["The 4f electrons of Tm are held in the core, as for a trivalent atom, by pslibrary's PAW files with an added f projector that was set by agreement with VASP.", "Nothing tests how far the two crystals would react in time, or whether this interface could be grown. Other faces, endings or oxygen contents can give very different values."], "caution": "Some of these results are doubtful; see the notes after them.", "substrate": {"formula": "ZnO", "space_group": "P6_3mc", "lattice_lengths_A": [3.232, 3.232, 5.202], "face": "(10-10)", "cells_in_the_ending": 1, "outer_planes_before_relaxing": "ZnO, ZnO at 0.9 Å, ZnO at 2.8 Å", "on_the_relaxed_bare_face": "each element's outermost atom lies at a depth of 0.0 Å for O and 0.3 Å for Zn", "hse06_gap_eV": 2.52, "r2scan_rvv10_gap_without_spin_orbit_coupling_eV": 1.19, "spin_orbit_coupling_included": true, "bare_ionisation_energy_eV": 7.07, "bare_electron_affinity_eV": 4.55}, "film": {"formula": "TmN", "space_group": "Fm-3m", "lattice_lengths_A": [4.776, 4.776, 4.776], "face": "(100)", "cells_in_the_ending": 1, "outer_planes_before_relaxing": "TmN, TmN at 2.4 Å", "on_the_relaxed_bare_face": "each element's outermost atom lies at a depth of 0.0 Å for Tm and 0.0 Å for N", "note": "The lattice lengths are the unstrained crystal's, and the bare levels the strained film's.", "hse06_gap_eV": 0.94, "r2scan_rvv10_gap_without_spin_orbit_coupling_eV": 0.48, "spin_orbit_coupling_included": true, "bare_ionisation_energy_eV": 3.89, "bare_electron_affinity_eV": 2.95}, "fit": "3 cells of TmN(100) on 2 of ZnO(10-10), with [011] along [1-210], in 33.6 Å² and 124 atoms; the film is strained by +2.7% and −4.3% in the plane and +0.4% along its normal", "values": {"valence_offset_eV": 2.07, "conduction_offset_eV": 0.49, "work_of_separation_J_per_m2": 1.7, "shortest_distance_across_A": 2.05, "interface_dipole_eV": -1.11, "alignment": "staggered (type II), with the lower conduction edge in ZnO and the higher valence edge in TmN"}, "standard_errors": {"valence_offset_eV": 0.2, "conduction_offset_eV": 0.2, "interface_dipole_eV": 0.2}, "definitions": {"valence_offset_eV": "The film's valence edge less the substrate's.", "conduction_offset_eV": "The film's conduction edge less the substrate's.", "work_of_separation_J_per_m2": "The energy to part the interface into two relaxed slabs, with the film still strained.", "shortest_distance_across_A": "The shortest distance between an atom of the substrate and one of the film.", "interface_dipole_eV": "How far joining raises the film's levels against the substrate's, from where a common vacuum level puts them.", "standard_errors": "Rough allowances for tied endings, a field in a slab, charge in r²SCAN's bands or a semimetal's gap on the k-mesh. They aren't statistical, and leave out the method's own error."}, "search": ["the learned potential PET-MAD, with D3's dispersion, relaxed 32 placings, and has a work of separation of 1.77 J/m² for this one", "ZnO ends, before relaxing and in one cell of its face, in ZnO, ZnO at 0.9 Å, ZnO at 2.8 Å", "TmN ends, before relaxing and in one cell of its face, in TmN, TmN at 2.4 Å", "the potential has no spin, and was given Y in place of Tm"], "other_endings": [], "bonding": "shortest distance across 2.05 Å (N–Zn, the film's atom first); contacts within 1.17 times their covalent radii and 0.7 Å of both atoms' shortest: N–Zn 5.9 per nm² at 2.05–2.07 Å, Tm–O 14.9 per nm² at 2.41–2.98 Å", "structure": {"cell_A": [[3.232, 0.0, 0.0], [0.0, 10.404, 0.0], [0.0, 0.0, 57.6]], "symbols": "Zn O Zn O Zn O Zn O Zn O Zn O Zn O Zn O Zn O Zn O Zn O Zn O Zn O Zn O Zn O Zn O Zn O Zn O Zn O Zn O Zn O Zn O Zn O Zn O Zn O Zn O Zn O Zn O Zn O Zn O Zn O Zn O Tm N Tm N Tm N Tm N Tm N Tm N Tm N Tm N Tm N Tm N Tm N Tm N Tm N Tm N Tm N Tm N Tm N Tm N Tm N Tm N Tm N Tm N Tm N Tm N Tm N Tm N Tm N Tm N Tm N Tm N", "substrate_atoms": 64, "positions_from_the_learned_potential_A": [[1.61, 10.23, 6.9], [1.61, 3.22, 6.58], [3.23, 2.61, 7.38], [3.23, 0.64, 7.51], [3.23, 10.4, 9.41], [3.23, 3.23, 9.34], [1.62, 2.62, 10.25], [1.61, 0.64, 10.28], [1.62, 0.0, 12.14], [1.62, 3.23, 12.14], [3.23, 2.6, 13.07], [3.23, 0.63, 13.07], [3.23, 0.0, 14.94], [3.23, 3.23, 14.94], [1.62, 2.6, 15.87], [1.62, 0.63, 15.87], [1.62, 0.0, 17.74], [1.62, 3.23, 17.74], [3.23, 2.6, 18.67], [3.23, 0.63, 18.67], [3.23, 0.0, 20.54], [3.23, 3.23, 20.54], [1.62, 2.6, 21.47], [1.62, 0.63, 21.47], [1.6, 10.37, 23.31], [1.62, 3.2, 23.35], [0.01, 2.46, 24.2], [3.22, 0.49, 24.3], [3.17, 0.01, 26.22], [0.03, 3.15, 26.02], [1.66, 2.87, 27.05], [1.55, 0.86, 27.01], [1.61, 5.03, 6.9], [1.61, 8.42, 6.58], [3.23, 7.81, 7.38], [3.23, 5.85, 7.51], [3.23, 5.19, 9.41], [3.23, 8.44, 9.34], [1.62, 7.83, 10.25], [1.61, 5.85, 10.28], [1.62, 5.2, 12.14], [1.62, 8.43, 12.14], [3.23, 7.8, 13.07], [3.23, 5.83, 13.07], [3.23, 5.2, 14.94], [3.23, 8.43, 14.94], [1.62, 7.8, 15.87], [1.62, 5.83, 15.87], [1.62, 5.2, 17.74], [1.62, 8.43, 17.74], [3.23, 7.8, 18.67], [3.23, 5.83, 18.67], [3.23, 5.2, 20.54], [3.23, 8.43, 20.54], [1.62, 7.8, 21.47], [1.62, 5.83, 21.47], [1.62, 5.17, 23.27], [1.63, 8.4, 23.4], [0.02, 7.87, 24.36], [0.0, 5.9, 24.14], [3.23, 5.07, 25.82], [0.05, 8.31, 26.43], [1.68, 7.34, 27.15], [1.61, 5.39, 26.93], [1.75, 6.73, 51.02], [0.13, 8.46, 50.96], [0.13, 8.47, 48.59], [1.74, 6.73, 48.61], [1.75, 6.73, 46.1], [0.13, 8.47, 46.1], [0.13, 8.47, 43.7], [1.75, 6.73, 43.7], [1.75, 6.73, 41.3], [0.13, 8.47, 41.3], [0.13, 8.47, 38.9], [1.75, 6.73, 38.9], [1.75, 6.73, 36.51], [0.13, 8.47, 36.51], [0.13, 8.47, 34.11], [1.75, 6.73, 34.11], [1.75, 6.71, 31.59], [0.13, 8.44, 31.68], [0.12, 8.55, 29.33], [1.74, 6.85, 29.2], [1.75, 3.26, 51.02], [0.13, 5.0, 50.96], [0.13, 5.0, 48.59], [1.74, 3.27, 48.61], [1.75, 3.26, 46.1], [0.13, 5.0, 46.1], [0.13, 5.0, 43.7], [1.75, 3.26, 43.7], [1.75, 3.26, 41.3], [0.13, 5.0, 41.3], [0.13, 5.0, 38.9], [1.75, 3.26, 38.9], [1.75, 3.26, 36.51], [0.13, 5.0, 36.51], [0.13, 5.0, 34.11], [1.75, 3.26, 34.11], [1.75, 3.25, 31.49], [0.13, 5.0, 31.48], [0.13, 5.02, 28.94], [1.73, 3.23, 29.08], [1.75, 10.2, 51.02], [0.13, 1.53, 50.96], [0.13, 1.53, 48.59], [1.74, 10.2, 48.61], [1.75, 10.2, 46.1], [0.13, 1.53, 46.1], [0.13, 1.53, 43.7], [1.75, 10.2, 43.7], [1.75, 10.2, 41.3], [0.13, 1.53, 41.3], [0.13, 1.53, 38.9], [1.75, 10.2, 38.9], [1.75, 10.2, 36.51], [0.13, 1.53, 36.51], [0.13, 1.53, 34.11], [1.75, 10.2, 34.11], [1.75, 10.24, 31.69], [0.13, 1.56, 31.62], [0.13, 1.36, 29.03], [1.76, 10.15, 29.47]], "relaxed_positions_A": [[1.61, 10.23, 6.9], [1.61, 3.22, 6.58], [3.23, 2.61, 7.38], [3.23, 0.64, 7.51], [3.23, 10.4, 9.41], [3.23, 3.23, 9.34], [1.62, 2.62, 10.25], [1.61, 0.64, 10.28], [1.62, 0.0, 12.14], [1.62, 3.23, 12.14], [3.23, 2.6, 13.07], [3.23, 0.63, 13.07], [3.23, 0.0, 14.94], [3.23, 3.23, 14.94], [1.62, 2.6, 15.87], [1.62, 0.63, 15.87], [1.62, 0.0, 17.74], [1.62, 3.23, 17.74], [3.23, 2.6, 18.67], [3.23, 0.63, 18.67], [3.23, 0.0, 20.54], [3.23, 3.23, 20.54], [1.62, 2.6, 21.47], [1.62, 0.63, 21.47], [1.55, 10.37, 23.33], [1.6, 3.2, 23.33], [-0.01, 2.46, 24.22], [3.16, 0.5, 24.3], [3.02, 0.03, 26.25], [0.01, 3.2, 26.0], [1.64, 2.9, 27.06], [1.39, 0.9, 26.99], [1.61, 5.03, 6.9], [1.61, 8.42, 6.58], [3.23, 7.81, 7.38], [3.23, 5.85, 7.51], [3.23, 5.19, 9.41], [3.23, 8.44, 9.34], [1.62, 7.83, 10.25], [1.61, 5.85, 10.28], [1.62, 5.2, 12.14], [1.62, 8.43, 12.14], [3.23, 7.8, 13.07], [3.23, 5.83, 13.07], [3.23, 5.2, 14.94], [3.23, 8.43, 14.94], [1.62, 7.8, 15.87], [1.62, 5.83, 15.87], [1.62, 5.2, 17.74], [1.62, 8.43, 17.74], [3.23, 7.8, 18.67], [3.23, 5.83, 18.67], [3.23, 5.2, 20.54], [3.23, 8.43, 20.54], [1.62, 7.8, 21.47], [1.62, 5.83, 21.47], [1.58, 5.17, 23.29], [1.61, 8.4, 23.38], [-0.0, 7.88, 24.37], [-0.04, 5.91, 24.13], [3.12, 5.11, 25.85], [0.06, 8.34, 26.38], [1.72, 7.39, 27.17], [1.49, 5.44, 26.93], [1.86, 6.76, 50.82], [0.24, 8.49, 50.76], [0.24, 8.49, 48.39], [1.85, 6.76, 48.41], [1.86, 6.76, 45.9], [0.24, 8.49, 45.9], [0.24, 8.49, 43.5], [1.86, 6.76, 43.5], [1.86, 6.76, 41.1], [0.24, 8.49, 41.1], [0.24, 8.49, 38.7], [1.86, 6.76, 38.7], [1.86, 6.76, 36.3], [0.24, 8.49, 36.3], [0.24, 8.49, 33.91], [1.86, 6.76, 33.91], [1.85, 6.74, 31.51], [0.24, 8.47, 31.57], [0.23, 8.58, 29.32], [1.87, 6.89, 29.18], [1.86, 3.29, 50.82], [0.24, 5.02, 50.76], [0.24, 5.02, 48.39], [1.85, 3.29, 48.41], [1.86, 3.29, 45.9], [0.24, 5.03, 45.9], [0.24, 5.03, 43.5], [1.86, 3.29, 43.5], [1.86, 3.29, 41.1], [0.24, 5.03, 41.1], [0.24, 5.03, 38.7], [1.86, 3.29, 38.7], [1.86, 3.29, 36.3], [0.24, 5.03, 36.3], [0.24, 5.03, 33.91], [1.86, 3.29, 33.91], [1.85, 3.28, 31.42], [0.24, 5.02, 31.4], [0.24, 5.05, 28.97], [1.84, 3.26, 29.06], [1.86, 10.22, 50.82], [0.24, 1.55, 50.76], [0.24, 1.56, 48.39], [1.85, 10.23, 48.41], [1.86, 10.23, 45.9], [0.24, 1.56, 45.9], [0.24, 1.56, 43.5], [1.86, 10.23, 43.5], [1.86, 10.23, 41.1], [0.24, 1.56, 41.1], [0.24, 1.56, 38.7], [1.86, 10.23, 38.7], [1.86, 10.23, 36.3], [0.24, 1.56, 36.3], [0.24, 1.56, 33.91], [1.86, 10.23, 33.91], [1.85, 10.27, 31.59], [0.25, 1.58, 31.5], [0.25, 1.39, 29.06], [1.9, 10.17, 29.39]], "largest_force_eV_per_A": 0.046}, "notes_on_the_results": {"warnings": ["In r²SCAN's narrower gaps the two crystals' bands overlap, so charge that passes between them may make the offsets too small."]}, "run_times": ["structure search with the learned potential PET-MAD and D3 (124 atoms): 130 s on 16 vCPUs (Intel Xeon).", "r²SCAN+rVV10 potentials and edges of a bulk crystal in our DFT code, 2 runs (2 to 4 atoms): 4 s each on 16 vCPUs (AMD EPYC).", "HSE06 band edges of a bulk crystal in our DFT code (4 atoms): 13 s on 16 vCPUs (Intel Xeon).", "HSE06 band edges of a bulk crystal in our DFT code (2 atoms): 7 s on 16 vCPUs (AMD EPYC).", "r²SCAN+rVV10 relaxation of a slab in our DFT code, 3 runs (60 to 124 atoms): 25 to 492 s each on 16 vCPUs (AMD EPYC).", "r²SCAN+rVV10 single point of a slab in our DFT code, 3 runs (60 to 124 atoms): 29 to 202 s each on 16 vCPUs (AMD EPYC)."]}